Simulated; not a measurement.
{"formula": "CaLaZnSi3", "space_group": "Fmmm", "property": "Bader charges", "method": {"name": "r²SCAN, with Bader's analysis of the density", "program": "our DFT code", "known_error": "In our tests on over 100 crystals, our DFT code's and VASP's mean charges of an element differed by 0.01 e in the median, and by about 0.3 e at most, in perchlorates, where our DFT code's match a calculation with all the electrons."}, "notes": ["A Bader charge is not an oxidation state: in a salt it's usually smaller, and in an alloy it also counts how the atoms share the space.", "Our own script averages the atoms' charges, and gives any maximum of the density on a bond between two like atoms of a non-metal or metalloid to those atoms.", "Electrons between the atoms, as in an electride, count as an atom's unless the density has a maximum there."], "structure": {"cell": {"a": 8.133, "b": 8.844, "c": 14.219}, "sites": [["Ca", "8f", 0.25, 0.25, 0.25], ["La", "8h", 0, 0.2439, 0], ["Zn", "8i", 0, 0, 0.3311], ["Si", "8i", 0, 0, 0.1658], ["Si", "16n", 0.2478, 0, 0.4169]], "relaxed_in": "r²SCAN", "starting_structure": "a guess, made by putting other elements into another crystal's structure, and relaxing or resizing it with learned potentials"}, "values": {"mean_charges_e": {"Ca": 1.37, "La": 1.38, "Zn": -0.39, "Si": -0.79}, "mean_basin_volumes_Å3": {"Ca": 14.5, "La": 22.9, "Zn": 20.0, "Si": 23.5}}, "ground_state": {"method": "r²SCAN", "program": "our DFT code", "energy_above_hull_meV_per_atom": 4, "magnetic_order": "none"}, "run_times": {"this_property": ["Our DFT code, r²SCAN single point with Bader charges (12 atoms, 360 k-points): 12 s on 16 vCPUs (AMD EPYC)."]}}